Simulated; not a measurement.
{"material": "Pnma NiGe(101) on I4₁/amd TiO₂(101)", "family": "metals on semiconductors and insulators", "design": {"substrate": "TiO2 I4_1/amd", "film": "NiGe", "fit": 1}, "method": "One abrupt interface between two stoichiometric slabs in vacuum, at 0 K, with the film strained to the substrate. Indices are on the axes of each space group's standard setting. Each crystal was relaxed beforehand in r²SCAN+rVV10 in VASP. The learned potential PET-MAD ranked its faces and endings, and with D3 chose the arrangement, and but for magnetic metals and some other magnets set the film's thinning and inner displacements and each slab's far face, which DFT holds as they are. r²SCAN+rVV10 in our DFT code (PAW, 480 eV, dipole correction) relaxed up to 6 Å on each side of the interface, and the same atoms of each slab alone, for up to three pairs of endings. The values are those of the pair with the highest work of separation less the cost of its two cuts, which is the potential's less what the bare slabs gain in DFT. Band edges are those of the unstrained bulk crystals in HSE06, plus any spin–orbit shift from r²SCAN in VASP, lined up by the atoms' potentials in each slab's middle, and followed to the interface along any field there.", "check_against_measurements": {"summary": "The barriers were compared with published measurements on 249 pairs, whatever face was measured and with a pair's two barriers related by its measured gap, and were 0.45 eV off for electrons and 0.53 for holes (root mean square), with the largest misses on wide gaps. Their differences between two substrates under one metal beat predicting none, though for electrons only narrowly without the gaps of over 5 eV, but those between two metals on one substrate didn't: they were 0.44 eV off against 0.38, though 70% of those measured at 0.2 eV or more had the right sign. The works were compared with those of 62 pairs, mostly from liquid drops on ceramics or glass and then raised by 28% (the median by which the solid metals' calculated surface energies exceed their liquids' measured surface tensions), and were 0.76 J/m² too high on average, most of all on nitrides, SiC and diamond, and their differences were worse than predicting none (1.04 against 0.54 J/m²). The dipole is unchecked. Where two metals' barriers were calculated to differ by 0.65 eV or more, the measured difference was typically a third of that, so a ranking of metals is the calculation's, and may not hold in real contacts. The 25 electron barriers that were calculated at 0.6 eV or less, with 1.5 eV or more for holes, were 0.5 eV too low on average. About a fifth of the library was added after this comparison: most of its magnets, ordered alloys and semimetals, every crystal of over 24 atoms, and those with Pr, Nd or a noble gas. Eleven electron barriers with those metals, seven of them Cr's, were then 0.77 eV off, or 0.43 without Cr on BN, which was 2.2 eV too low. Three more were stopped unfinished.", "properties": {"electron barrier": {"bar": "missed, with an error in a change of substrate of 0.63 eV, against a bar of 0.40 and 1.31 for predicting no change", "least_change_taken_as_resolved": "0.65 eV"}, "hole barrier": {"bar": "missed, with an error in a change of substrate of 0.80 eV, against a bar of 0.40 and 1.71 for predicting no change", "least_change_taken_as_resolved": "0.8 eV"}}, "failed": {"a barrier's change between two metals on one substrate": "an error of 0.44 eV, against a bar of 0.40 and 0.38 for predicting no change", "work of separation": "an error in a change of 1.04 J/m², against a bar of 0.45 and 0.54 for predicting no change"}}, "known_limit": "Against measurements of liquid metals on crystals with a gap, this method's works of separation did worse than predicting no change. They are those of ideal, clean faces, and can be many times the measured ones, above all on diamond, SiC and nitrides. Our DFT code often warns that a k-mesh, which is shifted off Γ, lacks the crystal's symmetry. For 107 bulk crystals with that warning, the HSE06 gaps were within 0.1 eV of VASP's. Its effect on the slabs is untested.", "warnings": ["Nothing tests how far the two crystals would react in time, or whether this interface could be grown. Other faces, endings or oxygen contents can give very different values."], "caution": "Some of these results are doubtful; see the notes after them.", "substrate": {"formula": "TiO2", "space_group": "I4_1/amd", "lattice_lengths_A": [3.785, 3.785, 9.516], "face": "(101)", "cells_in_the_ending": 1, "outer_planes_before_relaxing": "O, TiO at 0.8 Å, TiO at 1.5 Å, O at 2.3 Å", "on_the_relaxed_bare_face": "each element's outermost atom lies at a depth of 0.0 Å for O and 0.8 Å for Ti", "hse06_gap_eV": 3.59, "r2scan_rvv10_gap_without_spin_orbit_coupling_eV": 2.48, "spin_orbit_coupling_included": false, "bare_ionisation_energy_eV": 8.53, "bare_electron_affinity_eV": 4.94}, "film": {"formula": "NiGe", "space_group": "Pnma", "lattice_lengths_A": [5.315, 3.426, 5.777], "face": "(101)", "cells_in_the_ending": 1, "outer_planes_before_relaxing": "Ni₂Ge, Ge at 0.8 Å, Ge at 1.6 Å, Ni₂Ge at 2.4 Å", "on_the_relaxed_bare_face": "each element's outermost atom lies at a depth of 0.0 Å for Ge and 0.2 Å for Ni", "note": "The lattice lengths are the unstrained crystal's, and the bare levels the strained film's.", "bare_work_function_eV": 4.71}, "fit": "3 cells of NiGe(101) on 4 of TiO₂(101), with [10-1] along [010], in 77.5 Å² and 216 atoms; the film is strained by −0.4% and −3.6% in the plane and +0.9% along its normal", "values": {"electron_barrier_eV": 0.23, "hole_barrier_eV": 3.36, "work_of_separation_J_per_m2": 0.85, "shortest_distance_across_A": 1.88, "interface_dipole_eV": -0.46}, "standard_errors": {"electron_barrier_eV": 0.2, "hole_barrier_eV": 0.2, "interface_dipole_eV": 0.2}, "definitions": {"electron_barrier_eV": "The substrate's conduction edge less the Fermi level.", "hole_barrier_eV": "The Fermi level less the substrate's valence edge.", "work_of_separation_J_per_m2": "The energy to part the interface into two relaxed slabs, with the film still strained.", "shortest_distance_across_A": "The shortest distance between an atom of the substrate and one of the film.", "interface_dipole_eV": "How far joining raises the film's levels against the substrate's, from where a common vacuum level puts them.", "standard_errors": "Rough allowances for tied endings, a field in a slab, charge in r²SCAN's bands or a semimetal's gap on the k-mesh. They aren't statistical, and leave out the method's own error."}, "search": ["the learned potential PET-MAD, with D3's dispersion, relaxed 32 placings of 2 pairs of endings, and has a work of separation of 0.92 J/m² for this one", "TiO₂ ends, before relaxing and in one cell of its face, in O, TiO at 0.8 Å, TiO at 1.5 Å, O at 2.3 Å", "NiGe ends, before relaxing and in one cell of its face, in Ni₂Ge, Ge at 0.8 Å, Ge at 1.6 Å, Ni₂Ge at 2.4 Å"], "other_endings": ["in the same DFT with NiGe ending in Ge, Ni₂Ge at 0.8 Å, Ni₂Ge at 2.3 Å, which ranks 0.12 J/m² behind: electron barrier 0.22 eV, hole barrier 3.38 eV, dipole −0.20 eV and work of separation 0.52 J/m², with a bare work function of 4.96 eV for NiGe and Ge–O nearest across (its joined cell's furthest atom, of Ge, moved 1.24 Å; less sure, for charge in r²SCAN's own bands and a rearranged joined cell)"], "bonding": "shortest distance across 1.88 Å (Ni–O, the film's atom first); contacts within 1.17 times their covalent radii and 0.7 Å of both atoms' shortest: Ni–O 6.4 per nm² at 1.88–2.04 Å, Ni–Ti 1.3 per nm² at 2.79 Å, Ge–Ti 2.6 per nm² at 2.84–2.91 Å", "structure": {"cell_A": [[-7.571, 0.0, 0.0], [0.0, -10.242, 0.0], [0.0, 0.0, 46.08]], "symbols": "O Ti O O Ti O O Ti O O Ti O O Ti O O Ti O O Ti O O Ti O O Ti O O Ti O O Ti O O Ti O O Ti O O Ti O O Ti O O Ti O O Ti O O Ti O O Ti O O Ti O O Ti O O Ti O O Ti O O Ti O O Ti O O Ti O O Ti O O Ti O O Ti O O Ti O O Ti O O Ti O O Ti O O Ti O O Ti O O Ti O O Ti O O Ti O O Ti O O Ti O O Ti O O Ti O O Ti O O Ti O O Ti O O Ti O O Ti O O Ti O Ni Ni Ge Ge Ge Ge Ni Ni Ni Ni Ge Ge Ge Ge Ni Ni Ni Ni Ge Ge Ge Ge Ni Ni Ni Ni Ge Ge Ge Ge Ni Ni Ni Ni Ge Ge Ge Ge Ni Ni Ni Ni Ge Ge Ge Ge Ni Ni Ni Ni Ge Ge Ge Ge Ni Ni Ni Ni Ge Ge Ge Ge Ni Ni Ni Ni Ge Ge Ge Ge Ni Ni", "substrate_atoms": 144, "positions_from_the_learned_potential_A": [[-5.68, -4.17, 7.1], [-5.68, -2.56, 7.96], [-3.79, -2.06, 7.74], [-5.68, -0.61, 8.51], [-3.79, -0.23, 8.53], [-5.68, -3.5, 9.47], [-3.79, -0.62, 10.56], [-5.67, -3.98, 11.36], [-3.79, -3.58, 11.49], [-5.68, -2.1, 12.04], [-3.79, -1.74, 12.19], [-5.68, -5.01, 12.92], [-3.79, -2.07, 14.09], [-3.79, -0.22, 14.83], [-3.79, -4.98, 14.97], [-5.68, -3.5, 15.56], [-3.79, -3.13, 15.71], [-3.79, -1.29, 16.44], [-3.79, -3.47, 17.61], [-3.79, -1.62, 18.34], [-5.68, -1.26, 18.49], [-5.68, -4.9, 19.08], [-3.79, -4.53, 19.22], [-3.79, -2.69, 19.96], [-3.79, -4.87, 21.13], [-3.79, -3.02, 21.86], [-5.69, -2.66, 22.02], [-3.79, -1.17, 22.53], [-5.68, -0.8, 22.68], [-3.86, -4.14, 23.5], [-5.62, -1.18, 24.61], [-3.86, -4.5, 25.45], [-5.71, -4.03, 25.5], [-3.88, -2.73, 26.58], [-5.73, -2.14, 26.18], [-5.4, -0.37, 26.93], [-1.9, -4.17, 7.1], [-1.9, -2.56, 7.96], [-0.0, -2.06, 7.74], [-1.9, -0.61, 8.51], [-0.01, -0.23, 8.53], [-1.89, -3.5, 9.47], [-0.0, -0.62, 10.56], [-1.89, -3.98, 11.36], [-7.57, -3.58, 11.49], [-1.89, -2.1, 12.04], [-0.0, -1.74, 12.19], [-1.89, -5.01, 12.92], [-0.0, -2.07, 14.09], [-0.0, -0.22, 14.83], [-0.0, -4.98, 14.97], [-1.89, -3.5, 15.56], [-0.0, -3.13, 15.71], [-0.0, -1.29, 16.44], [-0.0, -3.47, 17.61], [-0.0, -1.62, 18.34], [-1.89, -1.26, 18.49], [-1.89, -4.9, 19.08], [-0.0, -4.53, 19.22], [-0.0, -2.69, 19.96], [-0.0, -4.87, 21.13], [-0.0, -3.02, 21.86], [-1.91, -2.67, 22.04], [-0.02, -1.19, 22.64], [-1.9, -0.78, 22.68], [-0.04, -4.13, 23.45], [-2.1, -1.21, 24.64], [-0.07, -4.39, 25.35], [-2.01, -4.04, 25.47], [-0.06, -2.56, 26.04], [-1.98, -2.19, 26.16], [-1.73, -0.54, 26.99], [-3.79, -9.29, 7.1], [-3.79, -7.68, 7.96], [-1.89, -7.18, 7.74], [-3.79, -5.73, 8.51], [-1.9, -5.35, 8.53], [-3.79, -8.62, 9.47], [-1.89, -5.74, 10.56], [-3.78, -9.1, 11.36], [-1.89, -8.7, 11.49], [-3.79, -7.22, 12.04], [-1.89, -6.86, 12.19], [-3.79, -10.13, 12.92], [-1.89, -7.19, 14.09], [-1.89, -5.34, 14.83], [-1.89, -10.1, 14.97], [-3.79, -8.62, 15.56], [-1.89, -8.26, 15.71], [-1.89, -6.41, 16.44], [-1.89, -8.59, 17.61], [-1.89, -6.74, 18.34], [-3.79, -6.38, 18.49], [-3.79, -10.02, 19.08], [-1.89, -9.65, 19.22], [-1.89, -7.81, 19.96], [-1.89, -9.99, 21.13], [-1.89, -8.14, 21.86], [-3.77, -7.8, 22.04], [-1.88, -6.29, 22.55], [-3.77, -5.9, 22.68], [-1.81, -9.26, 23.5], [-3.62, -6.34, 24.64], [-1.81, -9.62, 25.45], [-3.67, -9.16, 25.46], [-1.82, -7.84, 26.55], [-3.69, -7.32, 26.16], [-3.93, -5.64, 26.98], [-0.0, -9.29, 7.1], [-0.0, -7.68, 7.96], [-5.68, -7.18, 7.74], [-0.0, -5.73, 8.51], [-5.69, -5.35, 8.53], [-0.0, -8.62, 9.47], [-5.68, -5.74, 10.56], [-7.57, -9.1, 11.36], [-5.68, -8.7, 11.49], [-0.0, -7.22, 12.04], [-5.68, -6.86, 12.19], [-0.0, -10.13, 12.92], [-5.68, -7.19, 14.09], [-5.68, -5.34, 14.83], [-5.68, -10.1, 14.97], [-0.0, -8.62, 15.56], [-5.68, -8.26, 15.71], [-5.68, -6.41, 16.44], [-5.68, -8.59, 17.61], [-5.68, -6.74, 18.34], [-0.0, -6.38, 18.49], [-0.0, -10.02, 19.08], [-5.68, -9.65, 19.22], [-5.68, -7.81, 19.96], [-5.68, -9.99, 21.13], [-5.68, -8.14, 21.86], [-7.56, -7.79, 22.01], [-5.66, -6.31, 22.62], [-7.56, -5.93, 22.67], [-5.65, -9.23, 23.47], [-0.03, -6.33, 24.61], [-5.58, -9.53, 25.38], [-7.52, -9.18, 25.52], [-5.61, -7.72, 26.14], [-7.51, -7.27, 26.17], [-0.22, -5.44, 26.89], [-1.53, -8.0, 38.78], [-5.28, -6.29, 38.71], [-6.85, -8.0, 38.98], [-3.76, -8.0, 38.19], [-1.72, -6.29, 37.28], [-6.26, -6.3, 36.63], [-0.25, -8.0, 36.43], [-3.97, -6.29, 36.41], [-5.62, -8.0, 34.99], [-1.76, -6.29, 34.93], [-3.35, -8.0, 34.85], [-0.29, -8.0, 34.13], [-5.78, -6.3, 33.37], [-2.76, -6.29, 32.64], [-4.34, -8.01, 32.52], [-0.48, -6.27, 32.49], [-2.14, -8.01, 31.09], [-5.78, -6.3, 31.05], [-7.43, -8.0, 30.95], [-4.38, -8.04, 30.14], [-2.3, -6.26, 29.48], [-6.73, -6.41, 28.82], [-0.88, -7.95, 28.7], [-4.48, -6.24, 28.68], [-1.53, -1.17, 38.78], [-5.28, -9.71, 38.71], [-6.85, -1.17, 38.98], [-3.76, -1.17, 38.19], [-1.72, -9.71, 37.28], [-6.26, -9.71, 36.63], [-0.25, -1.17, 36.43], [-3.97, -9.71, 36.41], [-5.62, -1.17, 34.99], [-1.76, -9.71, 34.93], [-3.35, -1.17, 34.85], [-0.29, -1.17, 34.13], [-5.79, -9.71, 33.36], [-2.76, -9.72, 32.65], [-4.35, -1.17, 32.52], [-0.48, -9.73, 32.49], [-2.15, -1.19, 31.05], [-5.85, -9.73, 31.04], [-7.45, -1.19, 30.85], [-4.36, -1.19, 30.16], [-2.43, -9.67, 29.36], [-6.92, -9.65, 28.81], [-0.88, -1.11, 28.69], [-4.67, -9.77, 28.58], [-1.53, -4.59, 38.78], [-5.28, -2.88, 38.71], [-6.85, -4.59, 38.98], [-3.76, -4.58, 38.19], [-1.72, -2.88, 37.28], [-6.26, -2.88, 36.63], [-0.25, -4.59, 36.43], [-3.97, -2.88, 36.41], [-5.62, -4.59, 34.99], [-1.76, -2.88, 34.93], [-3.35, -4.59, 34.85], [-0.29, -4.58, 34.13], [-5.8, -2.87, 33.37], [-2.75, -2.86, 32.67], [-4.34, -4.57, 32.54], [-0.48, -2.88, 32.49], [-2.07, -4.54, 31.09], [-5.82, -2.85, 31.03], [-7.37, -4.57, 30.88], [-4.33, -4.51, 30.21], [-2.23, -2.93, 29.33], [-6.78, -2.85, 28.75], [-0.72, -4.68, 28.69], [-4.45, -2.88, 28.53]], "relaxed_positions_A": [[-5.68, -4.17, 7.1], [-5.68, -2.56, 7.96], [-3.79, -2.06, 7.74], [-5.68, -0.61, 8.51], [-3.79, -0.23, 8.53], [-5.68, -3.5, 9.47], [-3.79, -0.62, 10.56], [-5.67, -3.98, 11.36], [-3.79, -3.58, 11.49], [-5.68, -2.1, 12.04], [-3.79, -1.74, 12.19], [-5.68, -5.01, 12.92], [-3.79, -2.07, 14.09], [-3.79, -0.22, 14.83], [-3.79, -4.98, 14.97], [-5.68, -3.5, 15.56], [-3.79, -3.13, 15.71], [-3.79, -1.29, 16.44], [-3.79, -3.47, 17.61], [-3.79, -1.62, 18.34], [-5.68, -1.26, 18.49], [-5.68, -4.9, 19.08], [-3.79, -4.53, 19.22], [-3.79, -2.69, 19.96], [-3.79, -4.87, 21.13], [-3.79, -3.02, 21.86], [-5.69, -2.65, 22.0], [-3.8, -1.18, 22.55], [-5.68, -0.81, 22.71], [-3.85, -4.12, 23.48], [-5.64, -1.16, 24.63], [-3.86, -4.51, 25.45], [-5.71, -4.02, 25.53], [-3.87, -2.7, 26.59], [-5.72, -2.14, 26.21], [-5.39, -0.36, 26.94], [-1.9, -4.17, 7.1], [-1.9, -2.56, 7.96], [-0.0, -2.06, 7.74], [-1.9, -0.61, 8.51], [-0.01, -0.23, 8.53], [-1.89, -3.5, 9.47], [-0.0, -0.62, 10.56], [-1.89, -3.98, 11.36], [-7.57, -3.58, 11.49], [-1.89, -2.1, 12.04], [0.0, -1.74, 12.19], [-1.89, -5.01, 12.92], [0.0, -2.07, 14.09], [0.0, -0.22, 14.83], [0.0, -4.98, 14.97], [-1.89, -3.5, 15.56], [0.0, -3.13, 15.71], [0.0, -1.29, 16.44], [0.0, -3.47, 17.61], [0.0, -1.62, 18.34], [-1.89, -1.26, 18.49], [-1.89, -4.9, 19.08], [0.0, -4.53, 19.22], [0.0, -2.69, 19.96], [0.0, -4.87, 21.13], [0.0, -3.02, 21.86], [-1.9, -2.66, 22.01], [-0.02, -1.19, 22.64], [-1.9, -0.78, 22.71], [-0.03, -4.12, 23.45], [-2.08, -1.19, 24.64], [-0.07, -4.37, 25.36], [-2.0, -4.02, 25.48], [-0.07, -2.55, 26.04], [-1.97, -2.19, 26.17], [-1.74, -0.53, 26.99], [-3.79, -9.29, 7.1], [-3.79, -7.68, 7.96], [-1.89, -7.18, 7.74], [-3.79, -5.73, 8.51], [-1.9, -5.35, 8.53], [-3.79, -8.62, 9.47], [-1.89, -5.74, 10.56], [-3.78, -9.1, 11.36], [-1.89, -8.7, 11.49], [-3.79, -7.22, 12.04], [-1.89, -6.86, 12.19], [-3.79, -10.13, 12.92], [-1.89, -7.19, 14.09], [-1.89, -5.34, 14.83], [-1.89, -10.1, 14.97], [-3.79, -8.62, 15.56], [-1.89, -8.26, 15.71], [-1.89, -6.41, 16.44], [-1.89, -8.59, 17.61], [-1.89, -6.74, 18.34], [-3.79, -6.38, 18.49], [-3.79, -10.02, 19.08], [-1.89, -9.65, 19.22], [-1.89, -7.81, 19.96], [-1.89, -9.99, 21.13], [-1.89, -8.14, 21.86], [-3.77, -7.78, 22.01], [-1.89, -6.3, 22.56], [-3.77, -5.9, 22.71], [-1.82, -9.24, 23.49], [-3.64, -6.31, 24.66], [-1.81, -9.62, 25.46], [-3.68, -9.14, 25.49], [-1.81, -7.84, 26.58], [-3.7, -7.31, 26.21], [-3.91, -5.6, 27.0], [-0.0, -9.29, 7.1], [-0.0, -7.68, 7.96], [-5.68, -7.18, 7.74], [-0.0, -5.73, 8.51], [-5.69, -5.35, 8.53], [-0.0, -8.62, 9.47], [-5.68, -5.74, 10.56], [-7.57, -9.1, 11.36], [-5.68, -8.7, 11.49], [0.0, -7.22, 12.04], [-5.68, -6.86, 12.19], [0.0, -10.13, 12.92], [-5.68, -7.19, 14.09], [-5.68, -5.34, 14.83], [-5.68, -10.1, 14.97], [0.0, -8.62, 15.56], [-5.68, -8.26, 15.71], [-5.68, -6.41, 16.44], [-5.68, -8.59, 17.61], [-5.68, -6.74, 18.34], [0.0, -6.38, 18.49], [0.0, -10.02, 19.08], [-5.68, -9.65, 19.22], [-5.68, -7.81, 19.96], [-5.68, -9.99, 21.13], [-5.68, -8.14, 21.86], [-7.56, -7.78, 21.99], [-5.66, -6.31, 22.62], [-7.56, -5.93, 22.69], [-5.64, -9.22, 23.47], [-0.03, -6.32, 24.61], [-5.57, -9.53, 25.38], [-7.52, -9.17, 25.54], [-5.62, -7.7, 26.13], [-7.52, -7.28, 26.16], [-0.24, -5.45, 26.88], [-1.51, -8.0, 38.8], [-5.26, -6.29, 38.73], [-6.83, -8.0, 38.99], [-3.74, -7.99, 38.2], [-1.7, -6.29, 37.29], [-6.23, -6.29, 36.64], [-0.22, -8.0, 36.45], [-3.94, -6.29, 36.42], [-5.6, -8.0, 35.01], [-1.73, -6.29, 34.95], [-3.33, -7.99, 34.87], [-0.27, -7.99, 34.14], [-5.78, -6.3, 33.38], [-2.76, -6.29, 32.68], [-4.33, -8.01, 32.51], [-0.48, -6.27, 32.5], [-2.12, -8.01, 31.11], [-5.76, -6.29, 31.06], [-7.41, -7.98, 30.95], [-4.36, -8.03, 30.13], [-2.27, -6.23, 29.54], [-6.72, -6.42, 28.82], [-0.92, -7.95, 28.68], [-4.47, -6.22, 28.69], [-1.51, -1.17, 38.8], [-5.26, -9.7, 38.73], [-6.83, -1.17, 38.99], [-3.74, -1.17, 38.2], [-1.7, -9.7, 37.29], [-6.23, -9.7, 36.64], [-0.22, -1.17, 36.45], [-3.94, -9.7, 36.42], [-5.6, -1.17, 35.01], [-1.73, -9.7, 34.95], [-3.33, -1.17, 34.87], [-0.27, -1.17, 34.14], [-5.79, -9.7, 33.37], [-2.74, -9.72, 32.67], [-4.34, -1.17, 32.52], [-0.47, -9.72, 32.5], [-2.12, -1.21, 31.07], [-5.84, -9.72, 31.03], [-7.42, -1.2, 30.86], [-4.33, -1.2, 30.17], [-2.41, -9.69, 29.4], [-6.95, -9.65, 28.83], [-0.89, -1.14, 28.7], [-4.68, -9.77, 28.6], [-1.51, -4.58, 38.8], [-5.26, -2.87, 38.73], [-6.83, -4.58, 38.99], [-3.74, -4.58, 38.2], [-1.7, -2.88, 37.29], [-6.23, -2.88, 36.64], [-0.22, -4.58, 36.45], [-3.94, -2.87, 36.42], [-5.6, -4.58, 35.01], [-1.73, -2.87, 34.95], [-3.33, -4.58, 34.87], [-0.27, -4.58, 34.14], [-5.8, -2.87, 33.39], [-2.75, -2.86, 32.71], [-4.35, -4.57, 32.56], [-0.48, -2.88, 32.51], [-2.04, -4.53, 31.16], [-5.78, -2.85, 31.06], [-7.34, -4.56, 30.86], [-4.29, -4.51, 30.23], [-2.22, -2.96, 29.36], [-6.76, -2.84, 28.75], [-0.71, -4.67, 28.66], [-4.44, -2.88, 28.54]], "largest_force_eV_per_A": 0.056}, "notes_on_the_results": {"warnings": ["The Fermi level has reached r²SCAN's own conduction band, whose carriers hold it back, so the barriers are less sure. The edges are read just behind the relaxed atoms."]}, "run_times": ["structure search with the learned potential PET-MAD and D3 (216 atoms): 405 s on 16 vCPUs (AMD EPYC).", "r²SCAN+rVV10 potentials and edges of a bulk crystal in our DFT code (6 atoms): 7 s on 16 vCPUs (Intel Xeon).", "HSE06 band edges of a bulk crystal in our DFT code (6 atoms): 8 s on 16 vCPUs (AMD EPYC).", "r²SCAN+rVV10 relaxation of a slab in our DFT code, 5 runs (72 to 216 atoms): 63 to 677 s each on 16 vCPUs (AMD EPYC, Intel Xeon).", "r²SCAN+rVV10 single point of a slab in our DFT code, 2 runs (216 atoms): 253 to 371 s each on 60 vCPUs (AMD EPYC, Intel Xeon).", "r²SCAN+rVV10 single point of a slab in our DFT code, 3 runs (72 to 144 atoms): 58 to 187 s each on 16 vCPUs (AMD EPYC)."]}